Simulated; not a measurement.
{"property": "nucleation of a metal on a surface: a small cluster, flat against heaped", "metal": "Ni", "atoms": 4, "substrate": "α-cristobalite SiO₂(101) with 4.9 single silanols per nm²", "series": ["Ni clusters on α-cristobalite SiO₂(101) with 4.9 single silanols per nm², by the number of atoms", "Clusters of 4 atoms on α-cristobalite SiO₂(101) with 4.9 single silanols per nm², by the metal", "Clusters of 4 Ni atoms, by the substrate"], "slab": "The slab was cut from the bulk crystal, with two sheets of tetrahedra. Its lowest layers are held at the bulk's places, and their cut bonds are capped with H. Its top was annealed with the learned potential PET-MAD-S 1.6, and r²SCAN+rVV10 then chose among several forms. Its cell has 112 atoms.", "method": "Plane-wave PAW DFT, with a dipole correction, a 2×2 k-mesh and 0.03 eV of Gaussian smearing, from which the energies are extrapolated to none. r²SCAN+rVV10 (cutoff 570 eV) chose the structures. PBEsol (510 eV) and rev-vdW-DF2 (510 eV) relaxed those again wherever they give a value, with no wider search. All are on r²SCAN+rVV10's lattice. HSE06+D3(BJ) (510 eV) gives single points on r²SCAN+rVV10's structures. In the DFT code each final energy had a search for lower electronic states with collinear spins, which doesn't try every magnetic order. There is no spin–orbit, zero-point or thermal term, and no vibrations were calculated. The free atom is in each method's lowest state, which needn't be the real atom's.", "search": "The learned potentials PET-MAD-S v1.6.0 and PET-OMat-S v1.0.0 (with D3) and a third one relaxed 470 random, grown and altered starts, and any that split or came within 4.3 Å of its periodic image was dropped. r²SCAN+rVV10 at 450 eV on a 1×1 k-mesh shifted off Γ began to relax 21 of their low structures, and went on with 7, of which 4 had the full settings. A potential also chose some of the relaxations' steps, but every structure here ends on DFT's own forces (at most 0.06 eV/Å, or 0.08 in the other relaxed methods).", "definitions": "A cluster is heaped if an atom sits on top of others, or stands over 1.2 Å above one and clearly further from the slab, so an upright one counts. Any other is called flat, and can be tilted, puckered or even three-dimensional. Either may be a saddle. One under which a bond of the slab has parted counts apart, as reacted. Reactions, alloying and defects weren't searched for. But for their difference, the energies are of the lower of flat and heaped, and a positive binding is a gain.", "known_errors": "This method missed our own marks against measurements. In r²SCAN+rVV10, dimers' binding on metals had a median error of 47% (0.09 eV; always guessing the measured median gives 34%), too strong in 6 of 14, with the right sign in 10 of 11 changes over 0.1 eV. Lone atoms' binding, nearly all on metals, had a median error of 26% (0.53 eV; always guessing the measured median gives 15%), too strong in 21 of 26, with the right sign in 48 of 62 changes over 0.1 eV. Whether the flat cluster of six is the lower gave the observed wetting in 50 of 59 pairs, and wrongly said 'wets' in 9 and 'does not wet' in 0, while guessing that metals alone are wetted gets 50. No nitride, silica or passivated face was among these. A search of twice the effort from another seed, on 25 random pairs of this sort, ended over 0.1 eV lower for 8 of 129 structures and as much higher for 1 (by at most 1.2 eV, or 11% of that one's binding against free atoms). It found 6 forms that the first hadn't, and missed 3. With a denser mesh (and a metal one layer thicker) or a wider sheet, the binding per atom of 12 clusters of four against free atoms moved by at most 0.09 eV (2%). Heaped less flat moved by at most 0.11 eV (10% of its mean size), but for one case whose new search missed the lowest heap, by 2.0 eV.", "doubts": ["Some of these results are doubtful; see the notes after them."], "note": "Its flat form's atoms differ in height by 1.1 Å, so that form isn't a level layer.", "energies_eV": {"heaped less flat, for the whole cluster (positive if flat is lower)": {"r²SCAN+rVV10": -0.29, "HSE06+D3(BJ)": 0.31}, "binding per atom, against lone adatoms": {"r²SCAN+rVV10": 1.22, "PBEsol": 0.95, "rev-vdW-DF2": 1.08, "HSE06+D3(BJ)": 1.13}, "binding of the last atom, against a lone adatom": {"r²SCAN+rVV10": 1.97, "PBEsol": 1.75, "rev-vdW-DF2": 1.74}, "energy per atom over the bulk metal": {"r²SCAN+rVV10": 2.45, "PBEsol": 2.48, "rev-vdW-DF2": 2.29}, "binding per atom, against free atoms": {"r²SCAN+rVV10": 2.4, "PBEsol": 2.98, "rev-vdW-DF2": 2.58, "HSE06+D3(BJ)": 1.78}, "binding against two clusters, of 2 and 2 atoms": {"r²SCAN+rVV10": 2.23, "PBEsol": 2.82, "rev-vdW-DF2": 2.37, "HSE06+D3(BJ)": 1.12}}, "agreement_on_the_sign": {"heaped less flat, for the whole cluster (positive if flat is lower)": "the methods disagree", "binding per atom, against lone adatoms": "all 4 methods agree"}, "changes_of_form": ["In PBEsol the flat cluster became heaped.", "In rev-vdW-DF2 the flat cluster became heaped."], "reacted_over_the_lowest_intact_in_r²SCAN+rVV10_eV": -1.06, "structures_in_r²SCAN+rVV10": {"surface_cell_ang": [[12.86, 0.0], [-2.05, 12.69]], "flat": {"shape": "planar", "raised_atoms": 0, "distances_between_neighbours_ang": [2.17, 2.25, 2.29, 2.3, 2.34], "each_atom's_nearest_in_the_slab_ang": ["H 2.74", "O 2.03", "O 2.03", "O 2.08"], "heights_over_the_clean_slab's_highest_atom_but_H_ang": [1.7, 1.0, 0.97, 0.58], "largest_move_of_a_slab_atom_but_H_ang": 0.39, "bader_charge_e": 0.11, "atoms'_Hirshfeld_moments_muB": [1.3, 0.9, 0.9, 0.9], "moment_of_the_cell_muB": 4.0, "highest_filled_and_lowest_empty_level_on_the_mesh_from_the_vacuum_eV": [-3.89, -3.01], "binding_within_the_cluster_lifted_off_and_frozen_eV": 7.22, "binding_of_that_frozen_cluster_to_the_slab_eV": 2.09, "distance_to_its_periodic_image_ang": 9.1, "atoms_from_its_middle_ang": ["Ni 0.28 -1.83 0.64", "Ni 1.12 0.23 -0.06", "Ni -0.46 1.90 -0.09", "Ni -0.94 -0.30 -0.48"], "nearest_slab_atoms_ang": ["O 2.70 0.22 -1.34", "O -1.09 3.36 -1.36", "O -1.63 -0.73 -2.40", "H -2.18 -2.44 -0.40", "H 1.79 3.07 -0.77", "H 3.62 0.34 -1.05", "H -1.10 4.31 -1.15", "Si -0.54 -0.03 -3.40", "O -3.02 -2.40 -0.92", "Si -1.34 2.85 -2.92", "O -0.42 1.56 -3.19", "Si -2.87 -1.82 -2.42", "Si 2.47 -0.34 -2.87", "O 0.92 -0.68 -3.15"]}, "heaped": {"shape": "three-dimensional", "raised_atoms": 1, "distances_between_neighbours_ang": [2.21, 2.21, 2.22, 2.25, 2.29, 2.37], "each_atom's_nearest_in_the_slab_ang": ["H 3.81", "O 2.04", "O 1.98", "O 1.97"], "heights_over_the_clean_slab's_highest_atom_but_H_ang": [2.54, 0.56, 0.99, 0.87], "largest_move_of_a_slab_atom_but_H_ang": 0.4, "bader_charge_e": 0.14, "atoms'_Hirshfeld_moments_muB": [0.4, 0.6, 0.7, 0.6], "moment_of_the_cell_muB": 2.0, "highest_filled_and_lowest_empty_level_on_the_mesh_from_the_vacuum_eV": [-3.0, -2.37], "binding_within_the_cluster_lifted_off_and_frozen_eV": 7.54, "binding_of_that_frozen_cluster_to_the_slab_eV": 2.06, "distance_to_its_periodic_image_ang": 10.7, "atoms_from_its_middle_ang": ["Ni -0.10 -0.26 1.30", "Ni -0.83 -0.94 -0.68", "Ni -0.43 1.28 -0.25", "Ni 1.36 -0.08 -0.37"], "nearest_slab_atoms_ang": ["O 2.87 -0.59 -1.53", "O -1.01 2.63 -1.58", "O -1.39 -1.58 -2.53", "H -2.51 -2.68 -0.39", "H 2.00 2.31 -0.83", "H 3.78 -0.38 -1.24", "H -0.94 3.58 -1.43", "Si -0.34 -0.85 -3.56", "Si -1.17 2.04 -3.12", "O -2.88 -3.26 -1.10", "Si -2.68 -2.62 -2.57", "O -0.24 0.75 -3.34", "Si 2.66 -1.17 -3.06", "O 1.12 -1.51 -3.36"]}, "reacted": {"shape": "three-dimensional", "distances_between_neighbours_ang": [2.22, 2.26, 2.31, 2.34, 2.35, 2.36], "each_atom's_nearest_in_the_slab_ang": ["H 3.40", "O 2.09, Si 2.36", "O 2.21, O 2.22, O 2.29, H 2.48", "O 1.87"], "heights_over_the_clean_slab's_highest_atom_but_H_ang": [2.24, 0.45, 0.3, 0.56], "slab_bonds_parted": {"O–Si": 1}, "largest_move_of_a_slab_atom_but_H_ang": 2.48, "bader_charge_e": 0.84, "atoms'_Hirshfeld_moments_muB": [1.2, 0.8, 1.1, 0.8], "moment_of_the_cell_muB": 4.0, "highest_filled_and_lowest_empty_level_on_the_mesh_from_the_vacuum_eV": [-4.2, -3.17], "distance_to_its_periodic_image_ang": 10.6, "atoms_from_its_middle_ang": ["Ni 0.22 -0.06 1.35", "Ni 0.66 1.18 -0.44", "Ni 0.53 -1.17 -0.59", "Ni -1.41 0.06 -0.33"], "nearest_slab_atoms_ang": ["O -2.70 -1.27 -0.01", "O 0.37 2.34 -2.15", "O -0.87 -2.79 -1.14", "O 2.38 -2.37 -0.83", "Si -0.98 1.29 -2.13", "O 1.43 -0.97 -2.68", "H -1.66 -2.33 -0.70", "H -2.83 -1.50 0.91", "H -3.96 -0.34 -0.60", "H 2.38 -3.32 -0.67", "Si 2.78 -1.80 -2.32", "O -0.74 0.31 -3.45", "Si 0.22 -0.94 -3.78", "O -4.59 0.23 -1.13", "O -2.23 2.26 -2.62"]}}, "states_in_HSE06+D3(BJ)": {"flat": {"moment_of_the_cell_muB": 4.0, "highest_filled_and_lowest_empty_level_on_the_mesh_from_the_vacuum_eV": [-4.19, -2.35]}, "heaped": {"moment_of_the_cell_muB": 2.0, "highest_filled_and_lowest_empty_level_on_the_mesh_from_the_vacuum_eV": [-3.29, -1.87]}, "clean slab": {"band_edges_from_the_vacuum_on_a_2x2_mesh_through_Gamma_eV": [-9.17, -1.4]}, "D3's_part_of_heaped_less_flat_which_can_jump_with_coordination_eV": 0.06}, "lone_adatom": {"binding_against_the_free_atom_eV": {"r²SCAN+rVV10": 1.18, "PBEsol": 2.03, "rev-vdW-DF2": 1.5, "HSE06+D3(BJ)": 0.65}, "in_r²SCAN+rVV10": {"each_atom's_nearest_in_the_slab_ang": ["O 1.86, O 1.88"], "heights_over_the_clean_slab's_highest_atom_but_H_ang": [-0.07], "largest_move_of_a_slab_atom_but_H_ang": 0.3, "bader_charge_e": 0.11, "atoms'_Hirshfeld_moments_muB": [0.0], "moment_of_the_cell_muB": 0.0, "highest_filled_and_lowest_empty_level_on_the_mesh_from_the_vacuum_eV": [-3.09, -1.61]}}, "free_atom's_unpaired_electrons": {"r²SCAN+rVV10": 2.0, "PBEsol": 2.0, "rev-vdW-DF2": 2.0, "HSE06+D3(BJ)": 2.0}, "bulk_metal_cohesive_energy_eV": {"r²SCAN+rVV10": 4.85, "PBEsol": 5.46, "rev-vdW-DF2": 4.88}, "clean_slab_in_r²SCAN+rVV10": {"band_edges_from_the_vacuum_on_a_2x2_mesh_through_Gamma_eV": [-8.31, -1.59]}, "other_runs": "Those of the lone adatom, the clean slab and the other references are in this pair's record of two atoms, and each smaller cluster's in its own.", "notes_on_the_results": {"doubts": ["Under the heaped cluster, a slab atom over 4.5 Å away moved by 1.6 Å, so its energy may include a change of the surface itself.", "With 2, 3 and 4 Ni a reacted structure lies lower in r²SCAN+rVV10, so the intact ones that the energies use are only metastable.", "The program questioned the state or energy of the flat cluster in HSE06+D3(BJ) (dispersion_reference_change), the heaped cluster in HSE06+D3(BJ) (dispersion_reference_change) and the free atom in rev-vdW-DF2 (unconfirmed_state)."]}, "run_times": ["relaxations with a learned potential, and not DFT, 5 runs (116 atoms): 1 to 32 s each on one shared H100.", "search for a cluster's structures on the learned potential PET-MAD-S v1.6.0 (116 atoms): 721 s on 8 vCPUs (Intel Xeon).", "search for a cluster's structures on the learned potential PET-OMat-S v1.0.0 (116 atoms): 1,380 s on 8 vCPUs (AMD EPYC).", "r²SCAN+rVV10 points of a first look at a cluster, in the DFT code, 11 runs (116 atoms): 114 to 300 s each on 8 vCPUs (AMD EPYC, Intel Xeon).", "r²SCAN+rVV10 points of a first look at a cluster (first steps chosen on PET-MAD-S v1.6.0, corrected to them), in the DFT code, 7 runs (116 atoms): 127 to 257 s each on 8 vCPUs (AMD EPYC, Intel Xeon).", "r²SCAN+rVV10 points of a first look at a cluster (first steps chosen on PET-OMat-S v1.0.0, corrected to them), in the DFT code, 3 runs (116 atoms): 144 to 223 s each on 8 vCPUs (AMD EPYC, Intel Xeon).", "r²SCAN+rVV10 points that relax a cluster, in the DFT code, 6 runs (116 atoms): 150 to 583 s each on 8 vCPUs (AMD EPYC, AMD EPYC 9755, Intel Xeon).", "r²SCAN+rVV10 points that relax a cluster (first steps chosen on PET-MAD-S v1.6.0, corrected to them), in the DFT code (116 atoms): 168 s on 8 vCPUs (AMD EPYC).", "r²SCAN+rVV10 points that relax a cluster, with the search for lower states, in the DFT code, 4 runs (116 atoms): 730 to 1,791 s each on 16 vCPUs (AMD EPYC, AMD EPYC 9755, Intel Xeon).", "PBEsol points that relax a cluster, with the search for lower states, in the DFT code, 2 runs (116 atoms): 912 to 1,594 s each on 16 vCPUs (AMD EPYC 9755).", "rev-vdW-DF2 points that relax a cluster, with the search for lower states, in the DFT code, 3 runs (116 atoms): 289 to 1,955 s each on 16 vCPUs (AMD EPYC, Intel Xeon).", "HSE06+D3(BJ) single point of a cluster on its slab, with the search for lower states, in the DFT code, 2 runs (116 atoms): 5,309 to 8,405 s each on 32 vCPUs (AMD EPYC, Intel Xeon).", "r²SCAN+rVV10 single points of a cluster lifted off its slab, with the search for lower states, in the DFT code, 2 runs (4 atoms): 304 to 307 s each on 8 vCPUs (AMD EPYC)."]}